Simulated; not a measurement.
{"property": "ideal tensile strength", "host": "TiSi2", "host_structure": "C54", "load": "tension along [1 0 1]", "series": ["Ideal strengths of C54 TiSi2", "The ideal strength of C54 crystals in tension along [1 0 1]"], "definition": "The crystal is stretched along [1 0 1], which is z, with its atoms and the other five stresses relaxed. The x axis is along [0 1 0]. The ideal strength is the first peak of the true stress against the engineering strain, along a path that keeps the cell's periodicity and the symmetry that the load leaves. It is an upper bound for a crystal with no defects, and real ones usually fail far below it.", "method": "r²SCAN, PBEsol and RPBE each relaxed the crystal and followed its own path, in VASP 6.6.1 (a patched build), in a cell of 6 atoms with 1,000 k-points and Methfessel–Paxton smearing of 0.2 eV. All values are from plane waves to 600 eV and the PAW datasets Ti_sv_GW and Si. Stresses were corrected for the basis's Pulay stress. An optimiser of ours relaxed whatever the load's symmetry leaves free, until what was left should change the stress by about 1% or 0.02 GPa, though a point, even the peak, can be some 6% high where the crystal is about to give way. The highest point was then nudged, within that symmetry, and relaxed again more tightly. A fall of under 2% or 0.12 GPa isn't counted as a peak. The peak is the highest calculated point, so its strain can be off by half a step, and its stress can be about 2% low. The runs had no spin, and at the highest stress a start from parallel moments found no lower state. r²SCAN's path was tested near its highest stress, and further back if it was unstable there. The test took the phonons by finite displacements (Phonopy), at the 6 wavevectors of a supercell of 36 atoms with 96 k-points, and long waves in every direction from the elastic constants under that stress. It misses instabilities at other wavevectors, and any that has healed by that strain. Wavevectors are in the conventional cell's reciprocal vectors. There is no spin–orbit coupling, zero-point motion or temperature.", "known_errors": "On the cases calculated so far, the main method missed its check against published measurements, most of them taken from abstracts or at second hand: the limit in tension should be at least the strength of the best whiskers, nanowires and sheets, and was 2.4 times that at the median of 31 axes. But it was over 10% below in 5, mostly fcc metals along [1 1 0], whose measurements are themselves doubtful. Over all, the order was right in 84% of the pairs whose measurements differ by over 30%. In a sample of cases, a finer k-mesh with less smearing moved most peaks by under 1%, but several metals' by up to 7%. Where a curve pauses, the mesh can also decide whether that pause counts as the first peak, and so change the value severalfold. Single points in a second code, our DFT code, on the same structures gave most peak stresses within 2%, and all over 1 GPa within 6%. A metal's first slope is less certain than its peak. ", "peak_stress_GPa": {"r2SCAN": 23.2, "PBEsol": 22.7, "RPBE": 20.0}, "agreement": "The methods span 3.2 GPa, or 15% of their mean size.", "strain_at_the_peak_percent": {"r2SCAN": 15.7, "PBEsol": 15.8, "RPBE": 15.0}, "how_the_path_ends": {"r2SCAN, PBEsol and RPBE": "The stress passes through a smooth peak."}, "earlier_instability": "In r²SCAN no tested phonon or long wave is clearly unstable at a strain of 15.0%, where the stress is 100% of its highest.", "peak_stress_over_modulus_under_this_load_r2SCAN": 0.104, "unstrained_crystal": {"space_group": "Fddd (70)", "conventional_cell_to_which_the_indices_refer": {"r2SCAN": {"a_ang": 8.234, "b_ang": 4.782, "c_ang": 8.514}, "PBEsol": {"a_ang": 8.185, "b_ang": 4.764, "c_ang": 8.499}, "RPBE": {"a_ang": 8.318, "b_ang": 4.834, "c_ang": 8.601}}, "modulus_under_this_load_from_the_elastic_constants_r2SCAN_GPa": 223, "the_same_from_a_parabola_through_the_path's_first_three_points_r2SCAN_GPa": 223, "structure_r2SCAN": {"cell_ang": [[0.0, -5.919, -0.198], [2.391, -2.96, -3.06], [2.391, -2.96, 2.862]], "atoms_ang": ["Ti 0.000 0.000 0.000", "Ti 3.586 -8.879 -0.297", "Si 2.391 -4.957 -1.129", "Si 2.391 -6.882 0.733", "Si 1.195 -3.922 0.832", "Si 1.195 -1.997 -1.030"]}}, "path_r2SCAN": {"columns": ["strain_percent", "stress_GPa", "energy_meV_per_atom", "volume_change_percent", "strain_along_x_percent", "strain_along_y_percent", "the_Si–Si_bond_that_stretches_most_ang"], "rows": ["0.0 | 0.0 | 0.0 | 0.0 | 0.0 | 0.0 | 2.519", "1.0 | 2.2 | 1.0 | 0.5 | -0.1 | -0.4 | 2.529", "2.5 | 5.41 | 5.9 | 1.3 | -0.2 | -1.0 | 2.545", "5.0 | 10.5 | 23.1 | 2.6 | -0.5 | -1.8 | 2.576", "7.5 | 15.2 | 50.5 | 4.0 | -0.7 | -2.5 | 2.612", "10.0 | 19.1 | 86.6 | 5.5 | -1.0 | -3.2 | 2.651", "12.5 | 21.8 | 129.1 | 6.6 | -1.4 | -3.9 | 2.71", "15.0 | 23.1 | 175.4 | 7.6 | -2.0 | -4.6 | 2.81", "15.7 | 23.2 | 187.9 | 7.8 | -2.2 | -4.7 | 2.837", "16.2 | 23.1 | 198.9 | 8.0 | -2.4 | -4.9 | 2.862", "16.9 | 22.6 | 210.6 | 8.0 | -2.6 | -5.1 | 2.894", "17.5 | 21.9 | 221.8 | 8.1 | -2.9 | -5.3 | 2.929"]}, "tests_of_stability_r2SCAN": {"columns": ["strain_percent", "lowest_phonon", "stiffness_of_the_softest_long_wave_GPa"], "rows": ["15.0 | 3.55 THz at q = (1, 0, 0) | 16.4"]}, "path_PBEsol_strain_percent_and_stress_GPa": "0.0 -0.01; 1.0 2.12; 2.5 5.24; 5.0 10.2; 7.5 14.7; 10.0 18.4; 12.5 21.1; 15.0 22.6; 15.8 22.7; 17.5 22.3; 20.0 19.4", "path_RPBE_strain_percent_and_stress_GPa": "0.0 -0.01; 1.0 1.95; 2.5 4.8; 5.0 9.29; 7.5 13.4; 10.0 16.7; 12.5 19.0; 15.0 20.0; 16.2 19.9; 17.5 19.1", "at_the_highest_stress_r2SCAN": {"space_group": "C2/c (15)", "stresses_xx_yy_zz_yz_xz_xy_GPa_tension_positive": [0.02, 0.02, 23.2, 0.02, 0.0, 0.0], "bonds_in_the_cell_with_their_lengths_unstrained_and_here_ang": ["2 Si–Si: 2.52 to 2.84", "4 Ti–Si: 2.55 to 2.71", "2 Si–Si: 2.68 to 2.82", "4 Ti–Si: 2.78 to 2.90", "4 Ti–Si: 2.55 to 2.63", "4 Ti–Si: 2.74 to 2.74", "4 Si–Si: 2.79 to 2.78", "4 Ti–Si: 2.74 to 2.72", "2 Si–Si: 2.52 to 2.45"], "structure": {"cell_ang": [[0.0, -5.64, -0.327], [2.339, -2.82, -3.589], [2.339, -2.82, 3.261]], "atoms_ang": ["Ti -0.038 0.000 0.000", "Ti 3.546 -8.459 -0.491", "Si 2.308 -4.767 -1.436", "Si 2.308 -6.512 0.781", "Si 1.200 -3.692 0.945", "Si 1.200 -1.948 -1.272"]}}, "run_times": ["r²SCAN relaxation of the crystal, in VASP (6 atoms): 535 s on 32 vCPUs (AMD EPYC).", "r²SCAN relaxations along the path, in VASP, 2 runs (6 atoms): 1,160 to 1,344 s each on 32 vCPUs (AMD EPYC).", "r²SCAN single point at the peak, and a trial of moments, in VASP (6 atoms): 213 s on 32 vCPUs (AMD EPYC).", "r²SCAN phonons and stiffness of the unstrained crystal, in VASP (36 atoms): 5,038 s on 32 vCPUs (AMD EPYC).", "r²SCAN phonons and stiffness of the strained crystal, in VASP (36 atoms): 11,401 s on 32 vCPUs (AMD EPYC).", "PBEsol relaxation of the crystal, in VASP (6 atoms): 117 s on 32 vCPUs (AMD EPYC).", "PBEsol relaxations along the path, in VASP (6 atoms): 648 s on 32 vCPUs (AMD EPYC).", "RPBE relaxation of the crystal, in VASP (6 atoms): 116 s on 32 vCPUs (Intel Xeon).", "RPBE relaxations along the path, in VASP (6 atoms): 596 s on 32 vCPUs (AMD EPYC)."]}